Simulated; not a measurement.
{"series": "Ideal strengths of zinc-blende BN", "what_changes": "the load", "about": "These values are gathered from the members' own records, and the series may have further members that aren't given here. A pair of members is compared in the methods that have both. The methods disagree on it if two put it in opposite orders, each by more than any stated margin, and it's otherwise too close to tell if one is within that margin. Signs are counted likewise. A percentage is null where the mean size is within the margin. Agreement between methods doesn't show that they're right.", "quantities": [{"quantity": "the peak stress, in GPa", "methods_and_checks": [{"for": ["tension along [1 0 0]", "tension along [1 1 0]", "tension along [1 1 1]"], "about": "The ideal strength is the first peak of the true stress against the engineering strain, along a path that keeps the cell's periodicity and the symmetry that the load leaves. It is an upper bound for a crystal with no defects, and real ones usually fail far below it. Each functional followed its own path in VASP 6.6.1 (a patched build), but any value of HSE06's is an estimate from a single point. On the cases calculated so far, the main method missed its check against published measurements, most of them taken from abstracts or at second hand: the limit in tension should be at least the strength of the best whiskers, nanowires and sheets, and was 2.4 times that at the median of 31 axes. But it was over 10% below in 5, mostly fcc metals along [1 1 0], whose measurements are themselves doubtful. Over all, the order was right in 84% of the pairs whose measurements differ by over 30%."}, {"for": ["shear on (1 1 1) along [-1 -1 2]", "shear on (1 1 1) along [1 -1 0]", "shear on (1 1 1) along [1 1 -2]"], "about": "The ideal strength is the first peak of the true stress against the engineering strain, along a path that keeps the cell's periodicity and the symmetry that the load leaves. It is an upper bound for a crystal with no defects, and real ones usually fail far below it. Each functional followed its own path in VASP 6.6.1 (a patched build), but any value of HSE06's is an estimate from a single point. On the cases calculated so far, the main method missed its check against published measurements, most of them taken from abstracts or at second hand: a crystal's lowest limit in shear differed from the stress at an indenter's first pop-in by 38% (1.9 GPa) at the median of 22 crystals, and was the higher in 12, and the order was right in 83% of the pairs whose measurements differ by over 30%."}], "members": [{"member": "tension along [1 0 0]", "note": "In r²SCAN the path becomes unstable at very roughly 25.2% strain and 155.7 GPa, which is 82% of its highest stress, by a long elastic wave that runs along about (1, 0, 0) in x, y and z and moves the atoms along (0, 1, 0). The tests place it only between 155.1 and 164.0 GPa. Beyond that the crystal would leave this path. It may fail there, or turn into a less symmetric form that carries more, which wasn't followed.", "r2SCAN": 189.8, "PBEsol": 188.1, "RPBE": 172.3, "HSE06": 200.0}, {"member": "tension along [1 1 0]", "note": "In r²SCAN the path becomes unstable at about 14.7% strain and 79.3 GPa, which is 92% of its highest stress, by a long elastic wave that runs along about (1, 0, 0) in x, y and z and moves the atoms along (0, 0, 1). Beyond that the crystal would leave this path. It may fail there, or turn into a less symmetric form that carries more, which wasn't followed.", "r2SCAN": 86.2, "PBEsol": 89.4, "RPBE": 80.1, "HSE06": 94.5}, {"member": "tension along [1 1 1]", "r2SCAN": 55.7, "PBEsol": 61.5, "RPBE": 52.1, "HSE06": 63.9}, {"member": "shear on (1 1 1) along [-1 -1 2]", "r2SCAN": 90.2, "PBEsol": 91.8, "RPBE": 83.8, "HSE06": 102.0}, {"member": "shear on (1 1 1) along [1 -1 0]", "r2SCAN": 75.5, "PBEsol": 74.6, "RPBE": 70.2, "HSE06": 80.0}, {"member": "shear on (1 1 1) along [1 1 -2]", "r2SCAN": 67.1, "PBEsol": 67.7, "RPBE": 64.5, "HSE06": 72.7}], "agreement": {"margin": 0.2, "all methods": {"on_each_member's_sign": {"agree": 6, "disagree": 0}, "on_each_pair's_order": {"agree": 15, "disagree": 0}}, "PBEsol against r2SCAN": {"on_each_member's_sign": {"agree": 6, "disagree": 0}, "on_each_pair's_order": {"agree": 15, "disagree": 0}, "mean_difference": 1.43, "mean_absolute_difference_as_percent_of_the_mean_size": 2.4, "mean_absolute_difference_in_changes_between_members_as_percent_of_their_mean_size": 6.8}, "RPBE against r2SCAN": {"on_each_member's_sign": {"agree": 6, "disagree": 0}, "on_each_pair's_order": {"agree": 15, "disagree": 0}, "mean_difference": -6.92, "mean_absolute_difference_as_percent_of_the_mean_size": 7.4, "mean_absolute_difference_in_changes_between_members_as_percent_of_their_mean_size": 11.2}, "HSE06 against r2SCAN": {"on_each_member's_sign": {"agree": 6, "disagree": 0}, "on_each_pair's_order": {"agree": 15, "disagree": 0}, "mean_difference": 8.1, "mean_absolute_difference_as_percent_of_the_mean_size": 8.6, "mean_absolute_difference_in_changes_between_members_as_percent_of_their_mean_size": 6.7}}}, {"quantity": "the strain at the peak, in per cent", "methods_and_checks": [{"for": ["tension along [1 0 0]", "tension along [1 1 0]", "tension along [1 1 1]"], "about": "The ideal strength is the first peak of the true stress against the engineering strain, along a path that keeps the cell's periodicity and the symmetry that the load leaves. It is an upper bound for a crystal with no defects, and real ones usually fail far below it. Each functional followed its own path in VASP 6.6.1 (a patched build), but any value of HSE06's is an estimate from a single point. On the cases calculated so far, the main method missed its check against published measurements, most of them taken from abstracts or at second hand: the limit in tension should be at least the strength of the best whiskers, nanowires and sheets, and was 2.4 times that at the median of 31 axes. But it was over 10% below in 5, mostly fcc metals along [1 1 0], whose measurements are themselves doubtful. Over all, the order was right in 84% of the pairs whose measurements differ by over 30%."}, {"for": ["shear on (1 1 1) along [-1 -1 2]", "shear on (1 1 1) along [1 -1 0]", "shear on (1 1 1) along [1 1 -2]"], "about": "The ideal strength is the first peak of the true stress against the engineering strain, along a path that keeps the cell's periodicity and the symmetry that the load leaves. It is an upper bound for a crystal with no defects, and real ones usually fail far below it. Each functional followed its own path in VASP 6.6.1 (a patched build), but any value of HSE06's is an estimate from a single point. On the cases calculated so far, the main method missed its check against published measurements, most of them taken from abstracts or at second hand: a crystal's lowest limit in shear differed from the stress at an indenter's first pop-in by 38% (1.9 GPa) at the median of 22 crystals, and was the higher in 12, and the order was right in 83% of the pairs whose measurements differ by over 30%."}], "members": [{"member": "tension along [1 0 0]", "note": "In r²SCAN the path becomes unstable at very roughly 25.2% strain and 155.7 GPa, which is 82% of its highest stress, by a long elastic wave that runs along about (1, 0, 0) in x, y and z and moves the atoms along (0, 1, 0). The tests place it only between 155.1 and 164.0 GPa. Beyond that the crystal would leave this path. It may fail there, or turn into a less symmetric form that carries more, which wasn't followed.", "r2SCAN": 45.0, "PBEsol": 45.0, "RPBE": 42.5}, {"member": "tension along [1 1 0]", "note": "In r²SCAN the path becomes unstable at about 14.7% strain and 79.3 GPa, which is 92% of its highest stress, by a long elastic wave that runs along about (1, 0, 0) in x, y and z and moves the atoms along (0, 0, 1). Beyond that the crystal would leave this path. It may fail there, or turn into a less symmetric form that carries more, which wasn't followed.", "r2SCAN": 22.5, "PBEsol": 22.5, "RPBE": 20.0}, {"member": "tension along [1 1 1]", "r2SCAN": 9.5, "PBEsol": 10.6, "RPBE": 9.6}, {"member": "shear on (1 1 1) along [-1 -1 2]", "r2SCAN": 24.5, "PBEsol": 26.2, "RPBE": 24.5}, {"member": "shear on (1 1 1) along [1 -1 0]", "r2SCAN": 28.9, "PBEsol": 31.5, "RPBE": 29.8}, {"member": "shear on (1 1 1) along [1 1 -2]", "r2SCAN": 31.5, "PBEsol": 35.0, "RPBE": 34.1}], "agreement": {"margin": 2.0, "all methods": {"on_each_member's_sign": {"agree": 6, "disagree": 0}, "on_each_pair's_order": {"agree": 14, "disagree": 0, "too_close_to_tell": 1}}, "PBEsol against r2SCAN": {"on_each_member's_sign": {"agree": 6, "disagree": 0}, "on_each_pair's_order": {"agree": 14, "disagree": 0, "too_close_to_tell": 1}, "mean_difference": 1.48, "mean_absolute_difference_as_percent_of_the_mean_size": 5.5, "mean_absolute_difference_in_changes_between_members_as_percent_of_their_mean_size": 12.4}, "RPBE against r2SCAN": {"on_each_member's_sign": {"agree": 6, "disagree": 0}, "on_each_pair's_order": {"agree": 14, "disagree": 0, "too_close_to_tell": 1}, "mean_difference": -0.233, "mean_absolute_difference_as_percent_of_the_mean_size": 5.3, "mean_absolute_difference_in_changes_between_members_as_percent_of_their_mean_size": 17.1}}}]}